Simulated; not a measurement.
{"material": "P6₃/mmc WS₂(0001) on Imma Ca₃GeO(011)", "family": "junctions of semiconductors and insulators", "design": {"substrate": "Ca3GeO", "film": "WS2", "fit": 1}, "method": "One abrupt interface between two stoichiometric slabs in vacuum, at 0 K, with the film strained to the substrate. Indices are on the axes of each space group's standard setting. Each crystal was relaxed beforehand in r²SCAN+rVV10 in VASP. The learned potential PET-MAD ranked its faces and endings, and with D3 chose the arrangement, and but for magnetic metals and some other magnets set the film's thinning and inner displacements and each slab's far face, which DFT holds as they are. r²SCAN+rVV10 in our DFT code (PAW, 480 eV, dipole correction) relaxed up to 6 Å on each side of the interface, and the same atoms of each slab alone, for up to three pairs of endings. The values are those of the pair with the highest work of separation less the cost of its two cuts, which is the potential's less what the bare slabs gain in DFT. Band edges are those of the unstrained bulk crystals in HSE06, plus any spin–orbit shift from r²SCAN in VASP, lined up by the atoms' potentials in each slab's middle, and followed to the interface along any field there.", "check_against_measurements": {"summary": "The valence offsets were compared with published measurements on 103 pairs, whatever face was measured, and the conduction offsets on 40, many of them derived from measured gaps. They were 0.91 and 0.93 eV off (root mean square). Half of the valence offsets were within 0.38 eV, but 19 missed by over 1 eV, and the worst by 3.9 eV. Sorted afterwards, those with a face that is said to be made neutral by a partly filled plane, or with a warning of a field, did no better than predicting no change, and those with a gap of over 6 eV were about 1.2 eV off. The work and the dipole are unchecked. About a fifth of the library was added after this comparison: most of its magnets, ordered alloys and semimetals, every crystal of over 24 atoms, and those with Pr, Nd or a noble gas.", "properties": {"valence offset": {"bar": "missed, with a mean error in a change of 0.92 eV, against a bar of 0.35 and 1.76 for predicting no change", "least_change_taken_as_resolved": "0.95 eV"}, "conduction offset": {"bar": "missed, with a mean error in a change of 0.70 eV, against a bar of 0.35 and 1.42 for predicting no change", "least_change_taken_as_resolved": "0.95 eV"}}}, "known_limit": "Our DFT code often warns that a k-mesh, which is shifted off Γ, lacks the crystal's symmetry. For 107 bulk crystals with that warning, the HSE06 gaps were within 0.1 eV of VASP's. Its effect on the slabs is untested.", "warnings": ["Nothing tests how far the two crystals would react in time, or whether this interface could be grown. Other faces, endings or oxygen contents can give very different values."], "caution": "Some of these results are doubtful; see the notes after them.", "substrate": {"formula": "Ca3GeO", "space_group": "Imma", "lattice_lengths_A": [6.639, 9.387, 6.67], "face": "(011)", "cells_in_the_ending": 2, "outer_planes_before_relaxing": "O, Ca₂Ge₂ at 1.2 Å, Ca₄ at 1.5 Å, O₂ at 2.7 Å", "on_the_relaxed_bare_face": "each element's outermost atom lies at a depth of 0.0 Å for O, 0.6 Å for Ca and 1.1 Å for Ge", "hse06_gap_eV": 0.61, "r2scan_rvv10_gap_without_spin_orbit_coupling_eV": 0.4, "spin_orbit_coupling_included": true, "bare_ionisation_energy_eV": 3.45, "bare_electron_affinity_eV": 2.84}, "film": {"formula": "WS2", "space_group": "P6_3/mmc", "lattice_lengths_A": [3.167, 3.167, 12.419], "face": "(0001)", "cells_in_the_ending": 1, "outer_planes_before_relaxing": "S, W at 1.6 Å", "on_the_relaxed_bare_face": "each element's outermost atom lies at a depth of 0.0 Å for S and 1.5 Å for W", "note": "The lattice lengths are the unstrained crystal's, and the bare levels the strained film's.", "hse06_gap_eV": 1.5, "r2scan_rvv10_gap_without_spin_orbit_coupling_eV": 1.11, "spin_orbit_coupling_included": true, "bare_ionisation_energy_eV": 5.71, "bare_electron_affinity_eV": 4.21}, "fit": "8 cells of WS₂(0001) on 2 of Ca₃GeO(011), with [11-20] along [100], in 76.5 Å² and 196 atoms; the film is strained by +5.0% and +4.8% in the plane and −1.7% along its normal", "values": {"valence_offset_eV": -1.08, "conduction_offset_eV": -0.18, "work_of_separation_J_per_m2": 0.7, "shortest_distance_across_A": 2.78, "interface_dipole_eV": 1.19, "alignment": "staggered (type II), with the lower conduction edge in WS₂ and the higher valence edge in Ca₃GeO"}, "standard_errors": {"valence_offset_eV": 0.2, "conduction_offset_eV": 0.2, "interface_dipole_eV": 0.2}, "definitions": {"valence_offset_eV": "The film's valence edge less the substrate's.", "conduction_offset_eV": "The film's conduction edge less the substrate's.", "work_of_separation_J_per_m2": "The energy to part the interface into two relaxed slabs, with the film still strained.", "shortest_distance_across_A": "The shortest distance between an atom of the substrate and one of the film.", "interface_dipole_eV": "How far joining raises the film's levels against the substrate's, from where a common vacuum level puts them.", "standard_errors": "Rough allowances for tied endings, a field in a slab, charge in r²SCAN's bands or a semimetal's gap on the k-mesh. They aren't statistical, and leave out the method's own error."}, "search": ["the learned potential PET-MAD, with D3's dispersion, relaxed 48 placings of 3 pairs of endings, and has a work of separation of 0.95 J/m² for this one", "Ca₃GeO(011) is made neutral by a partly filled outer plane, and ends, before relaxing and in 2 cells of its face, in O, Ca₂Ge₂ at 1.2 Å, Ca₄ at 1.5 Å, O₂ at 2.7 Å", "WS₂ ends, before relaxing and in one cell of its face, in S, W at 1.6 Å"], "other_endings": ["in the same DFT with Ca₃GeO ending in O, Ca₄Ge₂ at 1.3 Å, Ca₂ at 1.6 Å, O₂ at 2.7 Å, which ranks 0.02 J/m² behind: valence offset −1.09 eV, conduction offset −0.20 eV, dipole +1.27 eV and work of separation 0.69 J/m², with a bare ionisation energy of 3.35 eV for Ca₃GeO and S–O nearest across (its joined cell's furthest atom, of O, moved 0.76 Å; less sure, for charge in r²SCAN's own bands)", "in the same DFT with Ca₃GeO ending in Ca, O at 1.2 Å, Ca₃Ge₂ at 2.5 Å, Ca₂ at 2.8 Å, which ranks 0.15 J/m² behind: valence offset −1.14 eV, conduction offset −0.24 eV, dipole +2.48 eV and work of separation 0.55 J/m², with a bare ionisation energy of 2.09 eV for Ca₃GeO and S–Ca nearest across (its joined cell's furthest atom, of S, moved 1.96 Å; less sure, for charge in r²SCAN's own bands and a rearranged joined cell)"], "bonding": "shortest distance across 2.78 Å (S–O, the film's atom first); contacts within 1.17 times their covalent radii and 0.7 Å of both atoms' shortest: S–Ca 17.0 per nm² at 2.93–3.27 Å", "structure": {"cell_A": [[6.639, 0.0, 0.0], [0.0, 11.515, 0.0], [0.0, 0.0, 64.0]], "symbols": "O Ca Ca Ge Ge Ca Ca Ca Ca O O Ca Ca Ca Ca Ge Ge Ca Ca O O Ca Ca Ge Ge Ca Ca Ca Ca O O Ca Ca Ca Ca Ge Ge Ca Ca O O Ca Ca Ge Ge Ca Ca Ca Ca O O Ca Ca Ca Ca Ge Ge Ca Ca O O Ca Ca Ge Ge Ca Ca Ca Ca O O Ca Ca Ca Ca Ge Ge Ca Ca O O Ca Ca Ge Ge Ca Ca Ca Ca O O Ca Ca Ca Ca Ge Ge Ca Ca O S W S S W S S W S S W S S W S S W S S W S S W S S W S S W S S W S S W S S W S S W S S W S S W S S W S S W S S W S S W S S W S S W S S W S S W S S W S S W S S W S S W S S W S S W S S W S S W S", "substrate_atoms": 100, "positions_from_the_learned_potential_A": [[3.33, 9.37, 7.24], [6.63, 1.63, 8.13], [3.31, 7.37, 7.58], [3.32, 1.95, 8.38], [0.01, 7.34, 8.31], [4.95, 10.1, 8.34], [1.74, 10.15, 8.35], [1.64, 4.56, 8.56], [4.99, 4.56, 8.56], [6.64, 11.41, 9.54], [3.32, 5.64, 9.59], [1.69, 0.98, 10.87], [4.94, 0.97, 10.86], [4.96, 6.85, 10.83], [1.69, 6.86, 10.83], [3.32, 9.52, 11.05], [6.63, 3.68, 10.99], [0.01, 9.66, 11.2], [3.32, 3.87, 11.25], [0.0, 7.59, 12.35], [3.32, 1.81, 12.38], [3.32, 11.25, 13.46], [0.0, 5.5, 13.46], [0.0, 11.42, 13.7], [3.32, 5.67, 13.7], [1.66, 8.37, 13.82], [4.98, 8.37, 13.82], [4.98, 2.62, 13.82], [1.66, 2.62, 13.82], [3.32, 9.51, 15.06], [0.0, 3.75, 15.06], [4.98, 10.64, 16.3], [1.66, 10.64, 16.3], [1.66, 4.88, 16.3], [4.98, 4.88, 16.3], [0.0, 7.59, 16.41], [3.32, 1.83, 16.41], [3.32, 7.76, 16.65], [0.0, 2.0, 16.65], [3.32, 5.68, 17.77], [0.0, 11.44, 17.77], [0.0, 9.36, 18.9], [3.32, 3.6, 18.9], [3.32, 9.53, 19.14], [0.0, 3.77, 19.14], [4.98, 6.48, 19.25], [1.66, 6.48, 19.25], [1.66, 0.72, 19.25], [4.98, 0.72, 19.25], [0.0, 7.61, 20.49], [3.32, 1.86, 20.49], [1.66, 8.75, 21.73], [4.98, 8.75, 21.73], [4.98, 2.99, 21.73], [1.66, 2.99, 21.73], [3.32, 5.7, 21.85], [0.0, 11.45, 21.85], [0.0, 5.87, 22.09], [3.32, 0.11, 22.09], [0.0, 3.79, 23.21], [3.32, 9.55, 23.21], [3.32, 7.47, 24.34], [0.0, 1.71, 24.34], [0.0, 7.64, 24.58], [3.32, 1.88, 24.58], [1.66, 4.59, 24.69], [4.98, 4.59, 24.69], [4.98, 10.34, 24.69], [1.66, 10.34, 24.69], [3.32, 5.72, 25.93], [0.0, 11.48, 25.93], [4.98, 6.85, 27.17], [1.66, 6.85, 27.17], [1.66, 1.1, 27.17], [4.98, 1.1, 27.17], [0.0, 3.8, 27.28], [3.32, 9.56, 27.28], [3.32, 3.97, 27.52], [0.0, 9.73, 27.52], [3.33, 1.91, 28.59], [6.62, 7.68, 28.59], [6.49, 5.68, 29.92], [3.2, 11.42, 29.86], [3.31, 5.77, 29.85], [0.02, 11.5, 30.0], [5.1, 2.6, 30.06], [1.74, 2.95, 30.15], [1.7, 8.43, 30.11], [4.93, 8.58, 30.03], [6.59, 3.83, 31.52], [3.32, 9.61, 31.46], [1.14, 5.4, 32.99], [4.48, 4.42, 32.63], [4.96, 10.7, 32.66], [1.69, 10.51, 32.76], [3.29, 1.67, 32.32], [6.56, 7.97, 32.36], [0.28, 2.14, 33.05], [3.59, 7.75, 33.09], [3.12, 5.78, 33.25], [1.73, 10.75, 56.76], [0.07, 9.79, 55.24], [1.73, 10.75, 53.72], [0.06, 9.77, 50.64], [1.72, 10.73, 49.12], [0.06, 9.77, 47.6], [1.72, 10.74, 44.54], [0.07, 9.78, 43.02], [1.73, 10.74, 41.5], [0.07, 9.79, 38.44], [1.72, 10.73, 36.9], [0.07, 9.77, 35.38], [0.07, 7.87, 56.76], [5.05, 6.91, 55.24], [0.07, 7.87, 53.72], [5.04, 6.89, 50.64], [0.06, 7.86, 49.12], [5.04, 6.9, 47.6], [0.06, 7.86, 44.54], [5.05, 6.9, 43.02], [0.07, 7.86, 41.5], [5.03, 6.88, 38.45], [0.05, 7.87, 36.95], [5.07, 6.88, 35.44], [5.05, 10.75, 56.76], [3.39, 9.79, 55.24], [5.05, 10.75, 53.72], [3.38, 9.77, 50.64], [5.04, 10.73, 49.12], [3.38, 9.77, 47.6], [5.04, 10.74, 44.54], [3.39, 9.78, 43.02], [5.04, 10.74, 41.5], [3.39, 9.77, 38.4], [5.07, 10.73, 36.9], [3.39, 9.77, 35.35], [3.39, 7.87, 56.76], [1.73, 6.91, 55.24], [3.39, 7.87, 53.72], [1.72, 6.89, 50.64], [3.38, 7.86, 49.12], [1.72, 6.9, 47.6], [3.38, 7.86, 44.54], [1.73, 6.9, 43.02], [3.39, 7.86, 41.5], [1.73, 6.88, 38.44], [3.39, 7.84, 36.92], [1.68, 6.9, 35.46], [1.73, 4.99, 56.76], [0.07, 4.03, 55.24], [1.73, 4.99, 53.72], [0.06, 4.02, 50.64], [1.72, 4.98, 49.12], [0.06, 4.02, 47.6], [1.72, 4.98, 44.54], [0.07, 4.02, 43.02], [1.73, 4.98, 41.5], [0.07, 3.99, 38.42], [1.74, 4.95, 36.92], [0.05, 4.0, 35.4], [0.07, 2.11, 56.76], [5.05, 1.15, 55.24], [0.07, 2.11, 53.72], [5.04, 1.14, 50.64], [0.06, 2.1, 49.12], [5.04, 1.14, 47.6], [0.06, 2.1, 44.54], [5.05, 1.14, 43.02], [0.07, 2.1, 41.5], [5.06, 1.11, 38.43], [0.07, 2.06, 36.91], [5.07, 1.12, 35.38], [5.05, 4.99, 56.76], [3.39, 4.03, 55.24], [5.05, 4.99, 53.72], [3.38, 4.02, 50.64], [5.04, 4.98, 49.12], [3.38, 4.02, 47.6], [5.04, 4.98, 44.54], [3.39, 4.02, 43.02], [5.04, 4.98, 41.5], [3.38, 3.98, 38.44], [5.03, 4.95, 36.93], [3.39, 3.96, 35.44], [3.39, 2.11, 56.76], [1.73, 1.15, 55.24], [3.39, 2.11, 53.72], [1.72, 1.14, 50.64], [3.38, 2.1, 49.12], [1.72, 1.14, 47.6], [3.38, 2.1, 44.54], [1.73, 1.14, 43.02], [3.39, 2.1, 41.5], [1.73, 1.11, 38.43], [3.4, 2.06, 36.92], [1.73, 1.12, 35.4]], "relaxed_positions_A": [[3.33, 9.37, 7.24], [6.63, 1.63, 8.13], [3.31, 7.37, 7.58], [3.32, 1.95, 8.38], [0.01, 7.34, 8.31], [4.95, 10.1, 8.34], [1.74, 10.15, 8.35], [1.64, 4.56, 8.56], [4.99, 4.56, 8.56], [6.64, 11.41, 9.54], [3.32, 5.64, 9.59], [1.69, 0.98, 10.87], [4.94, 0.97, 10.86], [4.96, 6.85, 10.83], [1.69, 6.86, 10.83], [3.32, 9.52, 11.05], [6.63, 3.68, 10.99], [0.01, 9.66, 11.2], [3.32, 3.87, 11.25], [0.0, 7.59, 12.35], [3.32, 1.81, 12.38], [3.32, 11.25, 13.46], [0.0, 5.5, 13.46], [0.0, 11.42, 13.7], [3.32, 5.67, 13.7], [1.66, 8.37, 13.82], [4.98, 8.37, 13.82], [4.98, 2.62, 13.82], [1.66, 2.62, 13.82], [3.32, 9.51, 15.06], [0.0, 3.75, 15.06], [4.98, 10.64, 16.3], [1.66, 10.64, 16.3], [1.66, 4.88, 16.3], [4.98, 4.88, 16.3], [0.0, 7.59, 16.41], [3.32, 1.83, 16.41], [3.32, 7.76, 16.65], [0.0, 2.0, 16.65], [3.32, 5.68, 17.77], [0.0, 11.44, 17.77], [0.0, 9.36, 18.9], [3.32, 3.6, 18.9], [3.32, 9.53, 19.14], [0.0, 3.77, 19.14], [4.98, 6.48, 19.25], [1.66, 6.48, 19.25], [1.66, 0.72, 19.25], [4.98, 0.72, 19.25], [0.0, 7.61, 20.49], [3.32, 1.86, 20.49], [1.66, 8.75, 21.73], [4.98, 8.75, 21.73], [4.98, 2.99, 21.73], [1.66, 2.99, 21.73], [3.32, 5.7, 21.85], [0.0, 11.45, 21.85], [0.0, 5.87, 22.09], [3.32, 0.11, 22.09], [0.0, 3.79, 23.21], [3.32, 9.55, 23.21], [3.32, 7.47, 24.34], [0.0, 1.71, 24.34], [0.0, 7.64, 24.58], [3.32, 1.88, 24.58], [1.66, 4.59, 24.69], [4.98, 4.59, 24.69], [4.98, 10.34, 24.69], [1.66, 10.34, 24.69], [3.32, 5.72, 25.93], [0.0, 11.48, 25.93], [4.98, 6.85, 27.17], [1.66, 6.85, 27.17], [1.66, 1.1, 27.17], [4.98, 1.1, 27.17], [0.0, 3.8, 27.28], [3.32, 9.56, 27.28], [3.32, 3.97, 27.52], [0.0, 9.73, 27.52], [3.33, 1.91, 28.61], [6.63, 7.69, 28.62], [6.5, 5.68, 29.9], [3.21, 11.43, 29.88], [3.31, 5.79, 29.86], [0.03, 11.49, 30.1], [5.11, 2.62, 30.04], [1.75, 2.95, 30.14], [1.71, 8.46, 30.1], [4.95, 8.6, 30.05], [6.61, 3.82, 31.49], [3.33, 9.62, 31.46], [1.22, 5.35, 32.92], [4.54, 4.45, 32.63], [4.94, 10.72, 32.68], [1.69, 10.49, 32.77], [3.31, 1.72, 32.38], [6.6, 7.95, 32.42], [0.27, 2.1, 32.97], [3.61, 7.75, 33.02], [3.18, 5.78, 33.33], [1.71, 10.71, 56.76], [0.05, 9.75, 55.24], [1.71, 10.71, 53.72], [0.04, 9.74, 50.64], [1.7, 10.7, 49.12], [0.04, 9.74, 47.61], [1.71, 10.7, 44.54], [0.05, 9.74, 43.02], [1.71, 10.7, 41.5], [0.05, 9.77, 38.41], [1.68, 10.71, 36.88], [0.05, 9.74, 35.36], [0.05, 7.83, 56.76], [5.03, 6.87, 55.24], [0.05, 7.84, 53.72], [5.02, 6.86, 50.64], [0.04, 7.82, 49.12], [5.02, 6.86, 47.61], [0.05, 7.82, 44.54], [5.03, 6.86, 43.02], [0.05, 7.82, 41.5], [5.01, 6.85, 38.42], [0.03, 7.84, 36.93], [5.05, 6.87, 35.42], [5.03, 10.71, 56.76], [3.37, 9.75, 55.24], [5.03, 10.71, 53.72], [3.36, 9.74, 50.64], [5.02, 10.7, 49.12], [3.36, 9.74, 47.61], [5.03, 10.7, 44.54], [3.37, 9.74, 43.02], [5.03, 10.7, 41.5], [3.37, 9.74, 38.35], [5.06, 10.71, 36.88], [3.37, 9.74, 35.33], [3.37, 7.83, 56.76], [1.71, 6.87, 55.24], [3.37, 7.84, 53.72], [1.7, 6.86, 50.64], [3.36, 7.82, 49.12], [1.7, 6.86, 47.61], [3.37, 7.82, 44.54], [1.71, 6.86, 43.02], [3.37, 7.82, 41.5], [1.7, 6.85, 38.42], [3.36, 7.79, 36.89], [1.65, 6.88, 35.43], [1.71, 4.96, 56.76], [0.05, 4.0, 55.24], [1.71, 4.96, 53.72], [0.04, 3.98, 50.64], [1.7, 4.94, 49.12], [0.04, 3.98, 47.61], [1.71, 4.94, 44.54], [0.05, 3.98, 43.02], [1.71, 4.94, 41.5], [0.05, 3.97, 38.36], [1.73, 4.94, 36.89], [0.03, 3.98, 35.34], [0.05, 2.08, 56.76], [5.03, 1.12, 55.24], [0.05, 2.08, 53.72], [5.02, 1.1, 50.64], [0.04, 2.06, 49.12], [5.02, 1.1, 47.61], [0.05, 2.06, 44.54], [5.03, 1.1, 43.02], [0.05, 2.06, 41.5], [5.04, 1.09, 38.4], [0.05, 2.03, 36.88], [5.04, 1.09, 35.35], [5.03, 4.96, 56.76], [3.37, 4.0, 55.24], [5.03, 4.96, 53.72], [3.36, 3.98, 50.64], [5.02, 4.94, 49.12], [3.36, 3.98, 47.61], [5.03, 4.94, 44.54], [3.37, 3.98, 43.02], [5.03, 4.94, 41.5], [3.36, 3.96, 38.41], [4.99, 4.94, 36.9], [3.37, 3.93, 35.4], [3.37, 2.08, 56.76], [1.71, 1.12, 55.24], [3.37, 2.08, 53.72], [1.7, 1.1, 50.64], [3.36, 2.06, 49.12], [1.7, 1.1, 47.61], [3.37, 2.06, 44.54], [1.71, 1.1, 43.02], [3.37, 2.06, 41.5], [1.71, 1.09, 38.39], [3.38, 2.04, 36.88], [1.71, 1.09, 35.36]], "largest_force_eV_per_A": 0.025}, "notes_on_the_results": {"warnings": ["Ca₃GeO's bare levels, and so the dipole, are those of its partly filled plane, and may be far from a real surface's. So may the line-up, where the crystals hardly bond.", "In the slab of WS₂, the elements' potentials have shifted from the bulk's by amounts that differ by 0.29 eV, and their mean places its edges.", "In r²SCAN's narrower gaps the two crystals' bands overlap, so charge that passes between them may make the offsets too small."]}, "run_times": ["structure search with the learned potential PET-MAD and D3 (196 atoms): 367 s on 16 vCPUs (AMD EPYC).", "r²SCAN+rVV10 potentials and edges of a bulk crystal in our DFT code, 2 runs (6 to 10 atoms): 7 to 11 s each on 16 vCPUs (AMD EPYC).", "HSE06 band edges of a bulk crystal in our DFT code, 2 runs (6 to 10 atoms): 8 to 10 s each on 16 vCPUs (AMD EPYC).", "r²SCAN+rVV10 relaxation of a slab in our DFT code, 7 runs (96 to 196 atoms): 134 to 2,292 s each on 16 vCPUs (AMD EPYC).", "r²SCAN+rVV10 single point of a slab in our DFT code, 7 runs (96 to 196 atoms): 57 to 628 s each on 16 vCPUs (AMD EPYC)."]}